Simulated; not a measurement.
{"film": "amorphous In–Ga oxide (In:Ga = 1:1)", "defect": "an added H₂ molecule", "series": "H₂ molecules in amorphous In–Ga oxide (In:Ga = 1:1), from site to site", "method": "Plane-wave PAW DFT in our DFT code, at the one k-point (¼, ¼, ¼) and at the film's own fixed lattice. r²SCAN found the structures, with the middle of a smooth cutoff at 330 eV in the searches and then at 540 eV. HSE06, DD-PBE0 and HISS are single points at those structures, at 510 eV. DD-PBE0 has 1/ε∞ = 0.275 of exact exchange, by the film's calculated ε∞, and HISS is a double range-separated hybrid. An even number of electrons was relaxed without spin, and then tested for a lower magnetic state in r²SCAN, but in the hybrids only at saddles with a narrow gap. \"HSE06, relaxed\" is no single point, but has each structure converged again in HSE06. At each charge DFT relaxed starting structures about the site, and for a full shell that stayed there a learned potential proposed more. The lowest form at the site was taken, which needn't be the lowest in the cell. Where hops were searched, it then settled, step by step, into any lower minimum that it reaches with its electrons kept, either over less than 0.2 eV or, if that minimum is no hop away, by a way no higher than its lowest hop. Values are for the settled form unless they say otherwise. Only intact H₂ was searched, and a split pair may lie lower. Its turning is treated as a harmonic vibration, which is crude in a wide void. A hop moves an O or H by over 1.5 Å to another site, or changes what an H is bonded to. It keeps any trapped electrons at every minimum and saddle on its way, and in r²SCAN has a barrier back of at least 0.15 eV. Its barrier is r²SCAN's highest saddle over the start, with no zero-point energy or correction for images. Where it has several, those within 0.1 eV of that one were tested too, and some lower ones, as where its prefactor is large. Its rate adds the waiting time over any of them that lengthens the wait by a quarter or more in some method. An untested one may still be the slowest. A rate is along that one way, and counts no time in any minimum but the start. A hop's end may fall further. A single hop may be undone, so these aren't the activation energies of diffusion. Climbing-image nudged elastic bands (NEBs) ran towards the likeliest neighbouring minima. A saddle was sought at each hump, and any that converged was relaxed down both sides, until saddles, or NEBs with no hump, joined the two ends, or a few rounds had run. The lowest hops found are given, with each sort of end in turn. Rates are from harmonic transition-state theory with quantum modes and no thermal expansion, times Skodje and Truhlar's tunnelling factor for a parabolic barrier. A prefactor is one saddle's rate divided by exp(−barrier/kT), so it includes the zero-point energy, which the barrier leaves out. Every method's rate has r²SCAN's prefactor, in which any other mode within 15 cm⁻¹ of zero counts as 15. The modes are the whole cell's, at the lower cutoff. Structures and charges are r²SCAN's. In, Ga and Zn count as bonded to O within 2.65, 2.35 and 2.5 Å, and to H within 2.45, 2.2 and 2.25. A bond to O is broken or made if it passes that by 0.15 Å on both sides. Coordinates are in Å from the O, the vacant site, the H or the middle of two H.", "film's_making": "The film is modelled by 8 cubic, periodic and stoichiometric cells of 180 atoms, with no surface and no hydrogen of their own. A learned potential cooled each from a melt, at 10 K/ps from 1,900 to 700 K, at no pressure. r²SCAN relaxed the cells to zero pressure, though a cube keeps a shear stress of about 1 GPa, and aged them: it put a vacancy (neutral, and +2) or a proton at each O, or a hydride beside each metal atom, relaxed, undid that and relaxed again, and kept any form that was over 0.04 eV lower with no O–O or metal–metal bond. A wider search can still find lower ones. A sputtered or ALD film isn't made so, and its structure may differ.", "known_errors": "At 34 sites r²SCAN's search was repeated with twice the effort and another seed. Of their 50 lowest barriers, 37 stayed within 0.05 eV. The rest moved by a median of 24%, and three several-fold, mostly as the defect began in another form. At the full cutoff and with opposite finite differences, 12 hops' r²SCAN prefactors moved by 0.08 of a decade (root mean square; 20%), but the harmonic approximation itself wasn't tested. Converged again in cells eight times as large, in r²SCAN at the lower cutoff, 61 barriers moved by 0.10 eV (root mean square; 12% of their mean), and most where the defect rearranges the film widely. Nine more had saddles whose filled level lay over r²SCAN's conduction edge or within 0.3 eV of it, and at least four of those ionised. Even with their electrons kept at the defect, the nine fell by 25% on average (17% in HSE06 at those structures), and two by over 75%. At the same structures, 31 r²SCAN barriers differed in VASP by 0.05 eV (root mean square; 6%). Against the RPA at the same structures, 36 barriers of defects with H were on average 12% lower in r²SCAN, and 7 to 8% in HSE06 and DD-PBE0, while HISS's scattered by 12%. For 24 of bare vacancies, the root mean square difference was 5% in HSE06 and DD-PBE0, 10% in r²SCAN and 14% in HISS.", "lab_check": "We found no measured barrier or rate that is known to be this defect's, so these values are unchecked. Models of films' anneals and transistors' drift that were built on like calculations have missed their tests against measurements.", "cell": {"atoms": "In36 Ga36 O108", "side_Å": 13.31, "film's_density_g/cm³": 6.02}, "site": "cell 4, site 160, an O that was chosen beside its cell's widest void", "charges": [{"charge": "0", "start": {"hydrogen_is": "H₂", "hydrogen": [{"nearest_O_Å": 2.338, "other_H_Å": 0.745, "Bader_charge_e": 0.01}, {"nearest_O_Å": 2.307, "other_H_Å": 0.745, "Bader_charge_e": -0.02}]}, "search": "66 relaxations at neighbouring places, 50 NEBs and 57 saddles", "hops": [{"hop": "from H₂ to one H on metal and a hydroxyl", "saddles_on_the_way": 1, "H_moves_Å": [1.91, 2.37], "film's_change": {"furthest_move": "O by 0.60 Å", "move_over_0.5_Å": "1 O", "bonds_broken": "1 In–O", "bonds_made": "1 In–O"}, "saddle": {"its_unstable_mode_moves_most": "H", "hydrogen": [{"nearest_O_Å": 2.264, "its_metals": "In at 2.07 Å (5 O)", "other_H_Å": 0.886, "Bader_charge_e": -0.35}, {"nearest_O_Å": 1.38, "next_O_Å": 2.46, "between_those_O_Å": 2.73, "nearest_O's_metals": "Ga at 1.82 Å (4 O), In at 2.01 Å (4 O)", "its_metals": "In at 2.34 Å (5 O)", "other_H_Å": 0.886, "Bader_charge_e": 0.35}], "atoms_within_3.5_Å_of_the_moving_H_xyz": "H 0.00 0.00 0.00; H -0.72 -0.01 0.52; O 1.08 0.12 -0.85; In -2.04 0.67 -0.92; O -0.66 2.23 -0.80; Ga 1.05 1.84 -1.44; O -0.20 -2.53 0.78; In 1.76 -1.61 -1.61; O -1.39 -0.39 -2.66; O 0.35 -0.77 2.93; Ga -1.97 -2.05 1.13; O -2.94 -1.04 -0.05; Ga 0.86 -2.48 2.32", "imaginary_wavenumber_cm⁻¹": 557}, "end": {"hydrogen_is": "one H on metal and a hydroxyl", "hydrogen": [{"nearest_O_Å": 2.429, "its_metals": "In at 1.87 Å (5 O), Ga at 2.12 Å (4 O)", "other_H_Å": 1.546, "Bader_charge_e": -0.47}, {"nearest_O_Å": 0.989, "next_O_Å": 2.52, "between_those_O_Å": 2.75, "nearest_O's_metals": "Ga at 1.88 Å (4 O), In at 2.09 Å (4 O)", "other_H_Å": 1.546, "Bader_charge_e": 0.59}]}, "end_over_the_start_eV": {"r²SCAN": 0.19, "HSE06": 0.1, "DD-PBE0": 0.09, "HISS": 0.12, "HSE06, relaxed": 0.09}, "barrier_eV": {"r²SCAN": 0.5, "HSE06": 0.51, "DD-PBE0": 0.52, "HISS": 0.56, "HSE06, relaxed": 0.51}, "barrier's_range_across_methods": {"eV": 0.06, "percent_of_their_mean": 11}, "zero-point_change_eV": 0.02, "rates": {"100 °C": {"prefactor_THz": 4.4, "log10_of_the_rate_per_second": {"r²SCAN": 5.9, "HSE06": 5.8, "DD-PBE0": 5.7, "HISS": 5.1, "HSE06, relaxed": 5.8}, "range_in_decades": 0.8, "H's_rate_over_D's": 1.8}, "250 °C": {"prefactor_THz": 3.3, "log10_of_the_rate_per_second": {"r²SCAN": 7.7, "HSE06": 7.6, "DD-PBE0": 7.6, "HISS": 7.1, "HSE06, relaxed": 7.6}, "range_in_decades": 0.6, "H's_rate_over_D's": 1.8}, "400 °C": {"prefactor_THz": 2.6, "log10_of_the_rate_per_second": {"r²SCAN": 8.7, "HSE06": 8.6, "DD-PBE0": 8.6, "HISS": 8.2, "HSE06, relaxed": 8.6}, "range_in_decades": 0.4, "H's_rate_over_D's": 1.8}}}, {"hop": "from H₂ to one H on metal and a hydroxyl", "saddles_on_the_way": 2, "H_moves_Å": [3.24, 3.29], "film's_change": {"furthest_move": "O by 0.77 Å", "move_over_0.5_Å": "2 O and 1 In", "bonds_broken": "1 In–O", "bonds_made": "1 In–O"}, "saddle": {"its_unstable_mode_moves_most": "H", "hydrogen": [{"nearest_O_Å": 1.327, "next_O_Å": 2.58, "between_those_O_Å": 2.92, "nearest_O's_metals": "Ga at 1.81 Å (4 O), In at 2.03 Å (4 O)", "other_H_Å": 0.917, "Bader_charge_e": 0.38}, {"nearest_O_Å": 2.242, "its_metals": "Ga at 2.07 Å (5 O)", "other_H_Å": 0.917, "Bader_charge_e": -0.41}], "atoms_within_3.5_Å_of_the_moving_H_xyz": "H 0.00 0.00 0.00; H 0.43 -0.05 0.81; O -0.54 0.02 -1.21; O 1.78 -1.70 -0.78; Ga -0.76 1.74 -1.75; In 0.03 -1.77 -1.96; Ga 1.99 -1.39 1.06; O 0.45 2.67 -0.65; O -1.46 -0.78 2.59; In 2.44 2.00 -0.17; Ga 0.00 0.12 3.19; O 3.15 0.16 0.66; O -2.02 -2.51 0.41; O -2.43 2.00 -0.92; Ga -0.98 -2.48 1.96; O 1.51 -0.89 2.85; O 0.67 -3.02 1.42", "imaginary_wavenumber_cm⁻¹": 538}, "end": {"hydrogen_is": "one H on metal and a hydroxyl", "hydrogen": [{"nearest_O_Å": 1.0, "next_O_Å": 2.7, "between_those_O_Å": 2.97, "nearest_O's_metals": "Ga at 1.87 Å (4 O), In at 2.11 Å (4 O)", "other_H_Å": 1.433, "Bader_charge_e": 0.57}, {"nearest_O_Å": 2.415, "its_metals": "Ga at 1.72 Å (5 O)", "other_H_Å": 1.433, "Bader_charge_e": -0.51}]}, "end_over_the_start_eV": {"r²SCAN": 0.24, "HSE06": 0.19, "DD-PBE0": 0.19, "HISS": 0.28, "HSE06, relaxed": 0.18}, "barrier_eV": {"r²SCAN": 0.51, "HSE06": 0.54, "DD-PBE0": 0.55, "HISS": 0.65, "HSE06, relaxed": 0.54}, "barrier's_range_across_methods": {"eV": 0.14, "percent_of_their_mean": 26}, "zero-point_change_eV": -0.03, "rates": {"100 °C": {"prefactor_THz": 26.0, "log10_of_the_rate_per_second": {"r²SCAN": 6.6, "HSE06": 6.1, "DD-PBE0": 5.9, "HISS": 4.6, "HSE06, relaxed": 6.2}, "range_in_decades": 1.9, "H's_rate_over_D's": 2.1}, "250 °C": {"prefactor_THz": 14.0, "log10_of_the_rate_per_second": {"r²SCAN": 8.3, "HSE06": 8.0, "DD-PBE0": 7.8, "HISS": 6.9, "HSE06, relaxed": 8.0}, "range_in_decades": 1.4, "H's_rate_over_D's": 2.0}, "400 °C": {"prefactor_THz": 9.7, "log10_of_the_rate_per_second": {"r²SCAN": 9.2, "HSE06": 9.0, "DD-PBE0": 8.9, "HISS": 8.1, "HSE06, relaxed": 9.0}, "range_in_decades": 1.1, "H's_rate_over_D's": 1.9}}}, {"hop": "H₂ moves to another place", "saddles_on_the_way": 2, "H_moves_Å": [6.19, 5.43], "film's_change": {"furthest_move": "O by 0.29 Å"}, "saddle": {"its_unstable_mode_moves_most": "H", "hydrogen": [{"nearest_O_Å": 1.767, "its_metals": "In at 2.41 Å (5 O)", "other_H_Å": 0.756, "Bader_charge_e": 0.11}, {"nearest_O_Å": 2.084, "its_metals": "In at 2.16 Å (5 O)", "other_H_Å": 0.756, "Bader_charge_e": -0.14}], "atoms_within_3.5_Å_of_the_moving_H_xyz": "H 0.00 0.00 0.00; H 0.10 -0.65 0.38; O -0.62 1.92 0.52; In 1.49 1.23 0.96; Ga -1.86 1.04 -0.56; O 2.08 0.40 -1.02; O -2.28 -0.76 -0.29; O 0.53 -2.36 0.41; In -1.20 -2.40 -0.84; In 1.95 -1.70 -1.16; O 2.14 -0.68 1.77; O 0.23 -2.11 -2.39; Ga 1.03 -2.29 2.21; O -2.01 1.41 -2.35", "imaginary_wavenumber_cm⁻¹": 336}, "end": {"hydrogen_is": "H₂", "hydrogen": [{"nearest_O_Å": 2.128, "other_H_Å": 0.748, "Bader_charge_e": 0.03}, {"nearest_O_Å": 2.213, "other_H_Å": 0.748, "Bader_charge_e": -0.05}]}, "end_over_the_start_eV": {"r²SCAN": 0.33, "HSE06": 0.33, "DD-PBE0": 0.32, "HISS": 0.33, "HSE06, relaxed": 0.32}, "barrier_eV": {"r²SCAN": 0.99, "HSE06": 0.98, "DD-PBE0": 0.98, "HISS": 1.0, "HSE06, relaxed": 0.98}, "barrier's_range_across_methods": {"eV": 0.03, "percent_of_their_mean": 3}, "zero-point_change_eV": 0.07, "rates": {"100 °C": {"prefactor_THz": 0.094, "log10_of_the_rate_per_second": {"r²SCAN": -2.3, "HSE06": -2.2, "DD-PBE0": -2.2, "HISS": -2.6, "HSE06, relaxed": -2.3}, "range_in_decades": 0.4, "H's_rate_over_D's": 1.0}, "250 °C": {"prefactor_THz": 0.13, "log10_of_the_rate_per_second": {"r²SCAN": 1.6, "HSE06": 1.7, "DD-PBE0": 1.7, "HISS": 1.4, "HSE06, relaxed": 1.7}, "range_in_decades": 0.3, "H's_rate_over_D's": 1.2}, "400 °C": {"prefactor_THz": 0.14, "log10_of_the_rate_per_second": {"r²SCAN": 3.8, "HSE06": 3.8, "DD-PBE0": 3.8, "HISS": 3.6, "HSE06, relaxed": 3.8}, "range_in_decades": 0.2, "H's_rate_over_D's": 1.3}}}], "notes": ["It also shifts to and from a neighbouring place, over less than 0.2 eV and with too low a barrier back to count as a hop."]}], "note_on_the_runs": "A run of rough relaxations has up to four, with the time of all and the steps of the longest.", "run_times": ["rough r²SCAN relaxations of a search, in our DFT code, 18 runs (182 atoms): 110 to 778 s each on 8 vCPUs (AMD EPYC).", "rough r²SCAN bands, with their saddles and descents, in our DFT code, 50 runs (182 atoms): 134 to 3,613 s each on 8 vCPUs (AMD EPYC).", "r²SCAN saddle search and single point, in our DFT code, 3 runs (182 atoms): 249 to 353 s each on 8 vCPUs (AMD EPYC).", "single points in HSE06, DD-PBE0, HISS, with the search for lower states, in our DFT code, 6 runs (182 atoms): 38 to 54 s each on one H200.", "HSE06 saddle search and single point, in our DFT code, 3 runs (182 atoms): 28 to 33 s each on one H200.", "r²SCAN relaxation and single point, in our DFT code, 3 runs (182 atoms): 244 to 340 s each on 8 vCPUs (AMD EPYC).", "HSE06 relaxation and single point, in our DFT code, 3 runs (182 atoms): 23 to 26 s each on one H200.", "the whole cell's rough r²SCAN force constants, by finite differences, in our DFT code, 4 runs (182 atoms): 184 to 192 s each on one H200."]}